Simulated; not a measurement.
{"reaction": "Hf(N(CH3)2)4 + SiH(NH2)3 → HfH(N(CH3)2)3 + Si(NH2)3(N(CH3)2)", "site": "SiH(NH2)3 stands for a hydride on nitride. The surface is silicon nitride.", "what": "Exchange. It breaks Hf–N and Si–H, and makes Hf–H and Si–N.", "about": "In area-selective deposition, unwanted growth often starts at a few sites or flaws of the surface that should stay bare. This is one first reaction at such a site, of a precursor, a fragment of one, an inhibitor, a co-reactant or a by-product. The second reactant is a small molecule that stands for one site of a surface, and its other groups only cap the bonds that would go on into the solid. It's free in the gas, so it lacks the solid's stiffness, crowding and neighbouring sites, and a cap that bends round and binds can set a value or a trend. Each molecule is taken as a monomer, though some dimerise, as many of Al's do. The entropies and rates are those of two free molecules, so they don't give a chance of sticking to a surface. The reaction was listed by rule, so the same pair may react faster in another way, and its molecules may never have been made. A complex may be held by a cap, and needn't be the lowest. Formulas show which atoms were joined at the start, and no multiple bonds.", "method": {"program": "PySCF 2.15.1, in Gaussian basis sets with density fitting. Elements beyond Kr have scalar-relativistic core potentials, and lighter ones no relativity.", "search": "The learned potential OrbMol-v2 searched each molecule's shapes, conformers and spins. It sought the path from random guesses with the bonds half made, and by drawing the free molecules together, and followed each saddle down on both sides. Isomers of one complex are taken to interconvert freely.", "structures": "The lowest few forms of each molecule and the lowest path's saddles were relaxed in ωB97X-D3(BJ), in def2-TZVP with def2-SVP on C and H. So were that path's intermediates, and the reactants' complex and the deepest one where the potential binds them by over 34 kJ/mol, in one whole spin. That functional also gave the harmonic vibrations (by finite differences), the dipoles, the Mayer bond orders and the Hirshfeld charges, whose free atoms are spherical, spin-restricted Hartree–Fock ones.", "energies": "Single points on those structures in def2-TZVPD, with no counterpoise correction. ωB97M-V is the main method, and each molecule has the spin that is lowest in it. Open shells are unrestricted, and so is a singlet saddle, pair's complex or molecule with a partly filled d shell, where ωB97X-D3(BJ) finds that lower. Those states were tested for stability only in that functional, from which the others start. The d⁰ molecules of Cr, Ru and Os were tested too, unless a doubt says otherwise, but are taken as open shells only where all four functionals prefer that by 8 kJ/mol or more, since exact exchange favours it. Other singlet molecules are restricted and untested. r²SCAN has no exact exchange, and usually puts barriers too low. Spin–orbit coupling is left out, but for the levels of free O, OH and halogen atoms, which are from separate first-order PBE0 runs in our DFT code.", "thermal_terms": "Ideal gases at 1 bar, of rigid rotors with unscaled harmonic vibrations, each in one conformer. The entropy of modes under about 100 cm⁻¹ is damped by Grimme's formula. All the methods share these terms.", "rates": "Transition-state theory from the free reactants over each saddle, with Eckart's tunnelling. That is in series with their meeting, as hard spheres 5 Å across, and with the products' parting, by detailed balance with such a meeting (or for a single product, with its falling apart at kT/h). They're forward rates, in the limit of high pressure, with any complex in a steady state. An error of 10 kJ/mol changes one eightfold at 300 °C. The shared entropies' error can be tenfold too, and isn't in the spread."}, "known_errors": ["Against measurements on small molecules, ωB97M-V missed three of our five marks. Its reaction enthalpies are off by 7 kJ/mol on average (8%) in 27 cases with no transition metal, which passed, and by 20 (24%) in 14 with one, which missed. Its 16 rates of abstraction are off threefold on average, which passed. Its 12 other rates are off twentyfold, and their changes between like cases by 106%, which missed. The worst are its only two of transition metals: Ti(NMe2)4 with NH3 is ten million times too slow, for no known reason, and Fe(CO)4 with H2, which changes spin, 20,000 times too fast. Its 20 activation energies are off by 7 kJ/mol (42%), which missed. In that order CCSD(T), which lacks that Ti case, is off by 6%, 16%, elevenfold, eightfold and 21%. Four more cases have no calculated rate. Nearly all the rates are of silanes and germanes, and none is of Mo, W, Ru, Rh or Ir, nor of an exchange between centres, a silylation, an addition to an oxo or a transfer of O.", "In 47 random cases with a rate, most of them small, a separate search from other random starts gave one over ten times higher in 1 (2%), by 300,000 times, and over ten times lower in 2.", "DFT refines only the potential's lowest saddle for a stage, unless that fails. ", "No site's model was checked against a measurement on a surface. So a small difference between two sites may be chance."], "molecules": {"Hf(N(CH3)2)4": {"spin": "singlet", "reacting_bonds": ["Hf–N 2.05 Å, order 1.04"], "charges_e": ["Hf +0.70"], "dipole_D": 0.01, "symmetry_number": 2}, "SiH(NH2)3": {"spin": "singlet", "reacting_bonds": ["Si–H 1.49 Å, order 0.95"], "charges_e": ["Si +0.42"], "dipole_D": 1.11, "symmetry_number": 1}, "HfH(N(CH3)2)3": {"spin": "singlet", "reacting_bonds": ["Hf–H 1.90 Å, order 0.98"], "charges_e": ["Hf +0.61"], "dipole_D": 2.07, "symmetry_number": 3}, "Si(NH2)3(N(CH3)2)": {"spin": "singlet", "reacting_bonds": ["Si–N 1.72 Å, order 1.11"], "charges_e": ["Si +0.47"], "dipole_D": 0.53, "symmetry_number": 1}}, "reaction_enthalpy_at_298_K_kJ_mol": {"ωB97M-V": 19.9, "PW6B95-D3(BJ)": 24.4, "PBE0-D3(BJ)": 25.3, "r²SCAN-D4": 25.3, "range": "5.4 kJ/mol, 23% of their mean size", "signs": "agree"}, "of_which_zero_point_kJ_mol": 2.4, "reaction_entropy_at_298_K_J_mol_K": -16.6, "ωB97M-V_reaction_free_energy_at_1_bar_kJ_mol": {"100 °C": 25.3, "200 °C": 25.8, "300 °C": 26.1, "400 °C": 26.3}, "paths": [{"whole_spin": "singlet", "tries": 112, "path": "The lowest found. A lower one may exist.", "stages": [{"no_barrier": "On the potential the free reactants can fall together into the products' complex with no barrier. ωB97X-D3(BJ) single points at 20 places on that approach, from +7 to -76 kJ/mol over those molecules in their lowest spins, show none over 4 kJ/mol, though one between two of them wouldn't show, and that functional and basis tend to bind more than ωB97M-V does."}], "lowest_complexes_found": [{"what": "the reactants' complex", "enthalpy_over_the_free_reactants_at_298_K_kJ_mol": {"ωB97M-V": -97.2, "PW6B95-D3(BJ)": -96.7, "PBE0-D3(BJ)": -85.6, "r²SCAN-D4": -81.4, "range": "15.8 kJ/mol, 18% of their mean size", "signs": "agree"}, "entropy_at_298_K_J_mol_K": -250.3, "parting": ["Hf–N 2.42 Å, order 0.35", "Si–H 1.53 Å, order 0.94"], "forming": ["Hf–H 4.04 Å, order 0.00", "Si–N 1.84 Å, order 0.81"], "other_bonds_between_the_two": ["Hf–N 2.32 Å, order 0.48", "Hf–N 2.45 Å, order 0.37"], "charge_on_the_first_reactants_atoms_e": -0.01}]}], "rates": {"no_saddle": "The methods enter only by the reaction's free energy, so their agreement says nothing of the rate's error.", "°C": [100, 200, 300, 400], "log10_rate_constant_cm3_per_molecule_and_s": {"ωB97M-V": [-13.2, -12.4, -11.9, -11.5], "PW6B95-D3(BJ)": [-13.8, -12.9, -12.3, -11.9], "PBE0-D3(BJ)": [-13.9, -13.0, -12.4, -12.0], "r²SCAN-D4": [-13.9, -13.0, -12.4, -12.0], "range": [0.7, 0.6, 0.5, 0.5]}, "ωB97M-V_log10_chance_per_collision": [-3.6, -2.9, -2.5, -2.1], "ωB97M-V_limited_at_300_°C_by": "the products' parting, so this is only a ceiling, and the need to line up can make the real rate far lower"}, "run_times": ["search over shapes, conformers and spins, with the learned potential OrbMol-v2, 2 runs (29 to 37 atoms): 142 to 169 s each on 16 vCPUs (AMD EPYC).", "ωB97X-D3(BJ) relaxations and vibrations, and single points in four functionals, in PySCF, 2 runs (29 to 37 atoms): 1,679 to 4,979 s each on 16 vCPUs (AMD EPYC, Intel Xeon).", "search over shapes, conformers and spins, with the learned potential OrbMol-v2, 2 runs (11 to 19 atoms): 30 to 67 s each on 4 vCPUs (AMD EPYC).", "ωB97X-D3(BJ) relaxations and vibrations, and single points in four functionals, in PySCF, 2 runs (11 to 19 atoms): 147 to 591 s each on 8 vCPUs (AMD EPYC).", "search for a reaction's path, with the learned potential OrbMol-v2 (48 atoms): 4,766 s on 16 vCPUs (AMD EPYC).", "ωB97X-D3(BJ) single points along a path, in PySCF (48 atoms): 2,631 s on 32 vCPUs (AMD EPYC).", "ωB97X-D3(BJ) relaxation of a complex, its vibrations, and single points in four functionals, in PySCF (48 atoms): 11,532 s on 32 vCPUs (AMD EPYC)."]}